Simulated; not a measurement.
{"formula": "Ba3V2S7", "space_group": "P6_3", "property": "effective masses", "method": {"name": "r²SCAN+rVV10 without spin–orbit coupling or phonons, as the bare bands' conductivity masses, averaged over each edge's carriers at 300 K", "program": "The DFT code and BoltzTraP2 26.3.1", "known_error": "We have no test on magnets or on bands as narrow as its electrons', whose masses depend strongly on the functional, and whose real carriers often hop as small polarons."}, "notes": ["A carrier's mass is the harmonic mean over directions.", "The distance to the next band is the least at one k-point, among the states within 0.1 eV of the edge.", "The masses are averaged over magnetic domains.", "A density-of-states mass is that of one band with both spins which would hold as many carriers.", "The moments are held in their order, which a real crystal may have lost at 300 K. Another order, even of nearly the same energy, can halve or double a heavy mass.", "Values are capped at 50 mₑ. A heavier mass is only rough, and the interpolation's noise can make it far too light.", "Coordinates of k are in the reciprocal axes of the conventional cell.", "The remaining notes are on the crystal's structure and ground state.", "r²SCAN+rVV10 can choose the wrong magnetic order, or give one to a crystal that really has none."], "caution": "Some of these results are doubtful; see the notes after them.", "values": {"electron_mass_mₑ": 5.5, "electron_masses_by_direction_mₑ": {"in the ab plane": 24, "along c": 2.2}, "electron_density_of_states_mass_mₑ": 5.6, "effective_density_of_conduction_states_at_300_K_per_cm3": 3.4e+20, "conduction_bottom_at": "near k = (0.48, 0.04, 0.32)", "distance_to_the_next_conduction_band_of_its_spin_eV": 0.14, "distance_to_the_conduction_bottom_of_the_other_spin_eV": 0.27, "hole_mass_mₑ": 1.8, "hole_masses_by_direction_mₑ": {"in the ab plane": "over 50", "along c": 0.62}, "hole_density_of_states_mass_mₑ": 4.2, "effective_density_of_valence_states_at_300_K_per_cm3": 2.1e+20, "valence_top_at": "near k = (0.07, 0.47, 0.44)", "distance_to_the_next_valence_band_of_its_spin_eV": 0.0, "distance_to_the_valence_top_of_the_other_spin_eV": 0.76}, "structure": {"cell": {"a": 11.106, "c": 5.941}, "sites": [["Ba", "6c", 0.1264, 0.3655, 0], ["V", "2a", 0, 0, 0.239], ["V", "2b", "1/3", "2/3", 0.5666], ["S", "2b", "1/3", "2/3", 0.209], ["S", "6c", 0.0685, 0.2021, 0.4884], ["S", "6c", 0.1262, 0.5967, 0.6871]], "relaxed_in": "r²SCAN+rVV10", "starting_structure": "a guess, made by putting other elements into another crystal's structure, and relaxing or resizing it with learned potentials"}, "ground_state": {"method": "r²SCAN+rVV10", "program": "dft", "energy_above_hull_meV_per_atom": 0, "magnetic_order": "ferromagnetic", "kind_of_order_is_decided_in_this_method": false}, "notes_on_the_results": {"notes": ["Holes, whose edge lies at a point near k = (0.07, 0.47, 0.44): 58 mₑ in the ab plane and 0.62 along c, with a harmonic mean of 1.83. Their density-of-states mass, that of one band with both spins which would hold as many carriers as all their valleys do, is 4.16 mₑ. At the edge's own wavevector, the next band of its spin lies 0.09 eV lower. Among the states within 0.1 eV of the edge, that vertical distance falls to zero. The other spin's edge lies about 0.76 eV lower.", "HSE06 puts the conduction bottom at M, so the electrons' masses may differ from these.", "The gap of these bands, 0.27 eV, is well under HSE06's, 1.71, but HSE06 can overstate the gaps of such compounds, so either may be the nearer.", "The real crystal may be a metal, without these band edges.", "The remaining notes are on the crystal's structure and ground state.", "The magnetic order is undecided, since the lowest states are too close to rank with confidence.", "A distortion to a lower symmetry shifts atoms by up to 0.02 Å, which is averaged out in the structure that is given.", "Calculated moments can open a gap as narrow as this crystal's in one that is really a metal, as r²SCAN's do in TaSe₂, though a real gap may also be wider."]}, "run_times": {"this_property": ["r²SCAN+rVV10 single point with band energies, 7 runs (24 atoms, 64 k-points, spin-polarised): from 60 s (bands at 2 k-points) to 7.2 min (bands at 257 k-points) on 16 vCPUs (AMD EPYC), summing to 28 min.", "BoltzTraP2, band interpolation and Boltzmann transport (24 atoms, 14 bands, 689 irreducible k-points): 23 s on 4 vCPUs (AMD EPYC).", "Together these used 7.5 vCPU-hours."]}}